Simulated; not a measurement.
{"formula": "Hg3ZrS2F6", "space_group": "P-3m1", "property": "orbital make-up of the electronic states", "method": {"name": "r²SCAN, with Löwdin's projections of the states", "program": "our DFT code", "known_error": "In our tests on 61 crystals, our DFT code and VASP agreed within 0.05 eV on a centre and 1 point on a share nine times in ten, but another choice of orbitals often changes a share by 10 to 60% of itself, and typically moves a centre by 0.1 eV, or by 0.3 for an early metal's d and 0.7 for a metal's p."}, "notes": ["Our DFT code projects the states on free atoms' orbitals, made orthogonal by Löwdin's method, and our own script averages over energy, so counts and shares are approximate.", "A shell's centre is the mean energy of the middle 80% of its filled states, over all its element's atoms, and its marks are the means around their 10% and 90% points. Its count includes its share of the bonds, so a formally empty shell has one too.", "What a shell has below the lowest energy that is counted, as in the 2s bands of N, O and F, is left out, so its count can be short.", "Energies are from the valence-band top, and states are counted down to −12 eV, or −17 for Hg 5d. A shell may have gaps between its marks, so its centre is a mean and needn't be a level. Weight in a distant band can pull a mark far out, and the centre too.", "The shares of the highest filled and the lowest empty state are means over any states that are degenerate with them. Those within 0.3 eV can differ, since a flatter band nearby can outweigh that state.", "These states are calculated without spin–orbit coupling, which would split Hg 5d.", "The remaining notes are on the crystal's structure and ground state.", "The gap of a halide in r²SCAN is typically 25 to 35% too narrow, by our tests."], "caution": "Some of these results are doubtful; see the notes after them.", "structure": {"cell": {"a": 7.203, "c": 5.077}, "sites": [["Hg", "3e", 0.5, 0, 0], ["Zr", "1b", 0, 0, 0.5], ["S", "2d", "1/3", "2/3", 0.2312], ["F", "6i", 0.1335, 0.8665, 0.7249]], "relaxed_in": "r²SCAN", "starting_structure": "a guess, made by putting other elements into another crystal's structure, and relaxing or resizing it with learned potentials"}, "values": {"filled_shells": {"Hg 5d": {"electrons_per_atom": 9.9, "centre_eV": -4.59, "lower_mark_eV": -5.6, "upper_mark_eV": -2.9}, "Zr 4d": {"electrons_per_atom": 1.5, "centre_eV": -3.29, "lower_mark_eV": -4.5, "upper_mark_eV": -2.2}, "S 3p": {"electrons_per_atom": 4.7, "centre_eV": -1.37, "lower_mark_eV": -5.5, "upper_mark_eV": -0.2}, "F 2p": {"electrons_per_atom": 5.6, "centre_eV": -2.35, "lower_mark_eV": -3.9, "upper_mark_eV": -1.2}}, "shares_within_0.3_eV_of_the_valence_band_top_percent": {"S 3p": 64, "F 2p": 13, "Hg 5d": 11, "the rest": 12}, "shares_within_0.3_eV_of_the_conduction_band_bottom_percent": {"S 3p": 31, "Hg 5d": 7, "F 2p": 2, "the rest": 60}, "shares_of_the_highest_filled_state_percent": {"S 3p": 70, "F 2p": 10, "Hg 5d": 10, "the rest": 9}, "shares_of_the_lowest_empty_state_percent": {"S 3p": 31, "Hg 5d": 8, "F 2p": 1, "the rest": 61}}, "ground_state": {"method": "r²SCAN", "program": "our DFT code", "energy_above_hull_meV_per_atom": 0, "magnetic_order": "none"}, "notes_on_the_results": {"notes": ["The rest of the states lies in shells that aren't named, such as most elements' outer s, or in no orbital, as between the atoms. At the conduction-band bottom it is so large that the named shells are a poor description. Most metals' empty p shells aren't projected on, so their neighbours' counts and shares take in part of that weight."]}, "run_times": {"this_property": ["Our DFT code, r²SCAN single point with density of states (12 atoms, 80 k-points, 891-point k-mesh for the density of states): 21 s on 16 vCPUs (Intel Xeon)."]}}